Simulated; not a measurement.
{"formula": "Cs2AsH", "space_group": "Cmcm", "property": "orbital make-up of the electronic states", "method": {"name": "r²SCAN+rVV10, with Löwdin's projections of the states", "program": "our DFT code", "known_error": "In our tests on 61 crystals, our DFT code and VASP agreed within 0.05 eV on a centre and 1 point on a share nine times in ten, but another choice of orbitals often changes a share by 10 to 60% of itself, and typically moves a centre by 0.1 eV, or by 0.3 for an early metal's d and 0.7 for a metal's p."}, "notes": ["Our DFT code projects the states on free atoms' orbitals, made orthogonal by Löwdin's method, and our own script averages over energy, so counts and shares are approximate.", "A shell's centre is the mean energy of the middle 80% of its filled states, over all its element's atoms, and its marks are the means around their 10% and 90% points. Its count includes its share of the bonds, so a formally empty shell has one too.", "Energies are from the valence-band top, and states are counted down to −12 eV, or −17 for Cs 5p, As 4s and As 4p. A shell may have gaps between its marks, so its centre is a mean and needn't be a level. Weight in a distant band can pull a mark far out, and the centre too.", "The shares of the highest filled and the lowest empty state are means over any states that are degenerate with them. Those within 0.3 eV can differ, since a flatter band nearby can outweigh that state.", "The empty d shell of Cs isn't projected on, so the other atoms' shares take in part of that weight.", "These states are calculated without spin–orbit coupling, which would split Cs 5p."], "caution": "Some of these results are doubtful; see the notes after them.", "structure": {"cell": {"a": 8.806, "b": 8.258, "c": 8.81}, "sites": [["Cs", "8e", 0.2476, 0, 0], ["As", "4c", 0, 0.2525, 0.25], ["H", "4c", 0, 0.4393, 0.25]], "relaxed_in": "r²SCAN+rVV10", "starting_structure": "a guess, made by putting other elements into another crystal's structure, and relaxing or resizing it with learned potentials"}, "values": {"filled_shells": {"Cs 5p": {"electrons_per_atom": 6.0, "centre_eV": -9.33, "lower_mark_eV": -9.8, "upper_mark_eV": -9.0}, "As 4s": {"electrons_per_atom": 1.7, "centre_eV": -9.27, "lower_mark_eV": -10.6, "upper_mark_eV": -3.7}, "As 4p": {"electrons_per_atom": 4.4, "centre_eV": -0.96, "lower_mark_eV": -3.9, "upper_mark_eV": -0.1}, "H 1s": {"electrons_per_atom": 1.1, "centre_eV": -6.15, "lower_mark_eV": -10.6, "upper_mark_eV": -3.5}}, "shares_within_0.3_eV_of_the_valence_band_top_percent": {"As 4p": 90, "the rest": 10}, "shares_within_0.3_eV_of_the_conduction_band_bottom_percent": {"As 4s": 15, "As 4p": 7, "H 1s": 1, "the rest": 77}, "shares_of_the_highest_filled_state_percent": {"As 4p": 94, "the rest": 6}, "shares_of_the_lowest_empty_state_percent": {"As 4s": 17, "As 4p": 3, "H 1s": 1, "the rest": 80}}, "ground_state": {"method": "r²SCAN+rVV10", "program": "our DFT code", "energy_above_hull_meV_per_atom": 0, "magnetic_order": "none"}, "notes_on_the_results": {"notes": ["The highest energy at which Cs 5p holds most of the states is −8.83 eV, and the next band begins 4.90 eV above that.", "The rest of the states lies in shells that aren't named, such as most elements' outer s, or in no orbital, as between the atoms. At the conduction-band bottom it is so large that the named shells are a poor description. Most metals' empty p shells aren't projected on, so their neighbours' counts and shares take in part of that weight.", "The remaining notes are on the crystal's structure and ground state.", "At its size, the gap in r²SCAN+rVV10 is typically 20 to 40% too narrow, by our tests, and can be under half the real one."]}, "run_times": {"this_property": ["Our DFT code, r²SCAN+rVV10 single point with density of states (8 atoms, 48 k-points, 567-point k-mesh for the density of states): 27 s on 16 vCPUs (Intel Xeon)."]}}